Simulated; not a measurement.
{"material": "I4₁md TaAs(103) on P-3m1 Nd₂O₃(0001)", "family": "metals on semiconductors and insulators", "design": {"substrate": "Nd2O3", "film": "TaAs", "fit": 1}, "method": "One abrupt interface between two stoichiometric slabs in vacuum, at 0 K, with the film strained to the substrate. Indices are on the axes of each space group's standard setting. Each crystal was relaxed beforehand in r²SCAN+rVV10 in VASP. The learned potential PET-MAD ranked its faces and endings, and with D3 chose the arrangement, and but for magnetic metals and some other magnets set the film's thinning and inner displacements and each slab's far face, which DFT holds as they are. r²SCAN+rVV10 in our DFT code (PAW, 480 eV, dipole correction) relaxed up to 6 Å on each side of the interface, and the same atoms of each slab alone, for up to three pairs of endings. The values are those of the pair with the highest work of separation less the cost of its two cuts, which is the potential's less what the bare slabs gain in DFT. Band edges are those of the unstrained bulk crystals in HSE06, plus any spin–orbit shift from r²SCAN in VASP, lined up by the atoms' potentials in each slab's middle, and followed to the interface along any field there.", "check_against_measurements": {"summary": "The barriers were compared with published measurements on 249 pairs, whatever face was measured and with a pair's two barriers related by its measured gap, and were 0.45 eV off for electrons and 0.53 for holes (root mean square), with the largest misses on wide gaps. Their differences between two substrates under one metal beat predicting none, though for electrons only narrowly without the gaps of over 5 eV, but those between two metals on one substrate didn't: they were 0.44 eV off against 0.38, though 70% of those measured at 0.2 eV or more had the right sign. The works were compared with those of 62 pairs, mostly from liquid drops on ceramics or glass and then raised by 28% (the median by which the solid metals' calculated surface energies exceed their liquids' measured surface tensions), and were 0.76 J/m² too high on average, most of all on nitrides, SiC and diamond, and their differences were worse than predicting none (1.04 against 0.54 J/m²). The dipole is unchecked. Where two metals' barriers were calculated to differ by 0.65 eV or more, the measured difference was typically a third of that, so a ranking of metals is the calculation's, and may not hold in real contacts. The 25 electron barriers that were calculated at 0.6 eV or less, with 1.5 eV or more for holes, were 0.5 eV too low on average. About a fifth of the library was added after this comparison: most of its magnets, ordered alloys and semimetals, every crystal of over 24 atoms, and those with Pr, Nd or a noble gas. Eleven electron barriers with those metals, seven of them Cr's, were then 0.77 eV off, or 0.43 without Cr on BN, which was 2.2 eV too low. Three more were stopped unfinished.", "properties": {"electron barrier": {"bar": "missed, with an error in a change of substrate of 0.63 eV, against a bar of 0.40 and 1.31 for predicting no change", "least_change_taken_as_resolved": "0.65 eV"}, "hole barrier": {"bar": "missed, with an error in a change of substrate of 0.80 eV, against a bar of 0.40 and 1.71 for predicting no change", "least_change_taken_as_resolved": "0.8 eV"}}, "failed": {"a barrier's change between two metals on one substrate": "an error of 0.44 eV, against a bar of 0.40 and 0.38 for predicting no change", "work of separation": "an error in a change of 1.04 J/m², against a bar of 0.45 and 0.54 for predicting no change"}}, "known_limit": "Against measurements of liquid metals on crystals with a gap, this method's works of separation did worse than predicting no change. They are those of ideal, clean faces, and can be many times the measured ones, above all on diamond, SiC and nitrides.", "warnings": ["The 4f electrons of Nd are held in the core, as for a trivalent atom, by pslibrary's PAW files with an added f projector that was set by agreement with VASP.", "In real Nd₂O₃, 4f levels can lie inside this gap, which may then be narrower by half an eV or more, and neither code has them.", "Nothing tests whether the two crystals would react, or whether this interface could be grown. Other faces, endings or oxygen contents can give very different values."], "caution": "Some of these results are doubtful; see the notes after them.", "substrate": {"formula": "Nd2O3", "space_group": "P-3m1", "lattice_lengths_A": [3.841, 3.841, 5.984], "face": "(0001)", "cells_in_the_ending": 1, "outer_planes_before_relaxing": "O, Nd at 0.6 Å, O at 2.1 Å", "hse06_gap_eV": 5.27, "r2scan_rvv10_gap_without_spin_orbit_coupling_eV": 4.22, "spin_orbit_coupling_included": true, "bare_ionisation_energy_eV": 6.73, "bare_electron_affinity_eV": 1.46}, "film": {"formula": "TaAs", "space_group": "I4_1md", "lattice_lengths_A": [3.437, 3.437, 11.67], "face": "(103)", "cells_in_the_ending": 1, "outer_planes_before_relaxing": "As, TaAs at 0.6 Å, Ta at 1.3 Å, As at 2.6 Å", "note": "The lattice lengths are the unstrained crystal's, and the bare levels the strained film's.", "bare_work_function_eV": 4.83}, "fit": "3 cells of TaAs(103) on 6 of Nd₂O₃(0001), with [31-1] along [11-20], in 76.7 Å² and 180 atoms; the film is strained by −0.5% and −4.0% in the plane and +1.7% along its normal", "values": {"electron_barrier_eV": 1.83, "hole_barrier_eV": 3.45, "work_of_separation_J_per_m2": 1.53, "shortest_distance_across_A": 1.89, "interface_dipole_eV": 1.54}, "standard_errors": {}, "definitions": {"electron_barrier_eV": "The substrate's conduction edge less the Fermi level.", "hole_barrier_eV": "The Fermi level less the substrate's valence edge.", "work_of_separation_J_per_m2": "The energy to part the interface into two relaxed slabs, with the film still strained.", "shortest_distance_across_A": "The shortest distance between an atom of the substrate and one of the film.", "interface_dipole_eV": "How far joining raises the film's levels against the substrate's, from where a common vacuum level puts them."}, "search": ["the learned potential PET-MAD, with D3's dispersion, relaxed 32 placings, and has a work of separation of 1.65 J/m² for this one", "Nd₂O₃ ends, before relaxing and in one cell of its face, in O, Nd at 0.6 Å, O at 2.1 Å", "TaAs ends, before relaxing and in one cell of its face, in As, TaAs at 0.6 Å, Ta at 1.3 Å, As at 2.6 Å", "the potential has no spin, and was given La in place of Nd"], "other_endings": [], "bonding": "shortest distance across 1.89 Å (Ta–O, the film's atom first); contacts within 1.17 times their covalent radii and 0.7 Å of both atoms' shortest: Ta–O 3.9 per nm² at 1.89–1.99 Å, As–Nd 11.7 per nm² at 2.86–3.66 Å", "structure": {"cell_A": [[-7.682, 0.0, 0.0], [1.921, -9.98, 0.0], [0.0, 0.0, 50.4]], "symbols": "O Nd O Nd O O Nd O Nd O O Nd O Nd O O Nd O Nd O O Nd O Nd O O Nd O Nd O O Nd O Nd O O Nd O Nd O O Nd O Nd O O Nd O Nd O O Nd O Nd O O Nd O Nd O O Nd O Nd O O Nd O Nd O O Nd O Nd O O Nd O Nd O O Nd O Nd O O Nd O Nd O O Nd O Nd O O Nd O Nd O O Nd O Nd O O Nd O Nd O O Nd O Nd O O Nd O Nd O Ta Ta As As Ta Ta As As Ta Ta As As Ta Ta As As Ta Ta As As Ta Ta As As Ta Ta As As Ta Ta As As Ta Ta As As Ta Ta As As Ta Ta As As Ta Ta As As Ta Ta As As Ta Ta As As Ta Ta As As", "substrate_atoms": 120, "positions_from_the_learned_potential_A": [[-3.84, -4.44, 6.96], [-1.92, -5.55, 7.64], [-3.84, -6.65, 9.21], [-3.84, -4.44, 10.74], [-1.92, -5.54, 11.44], [-3.84, -4.44, 13.25], [-1.92, -5.54, 13.89], [-3.84, -6.65, 15.37], [-3.84, -4.44, 16.84], [-1.92, -5.54, 17.49], [-3.84, -4.44, 19.23], [-1.92, -5.54, 19.87], [-3.84, -6.65, 21.35], [-3.84, -4.44, 22.83], [-1.92, -5.54, 23.47], [-3.77, -4.44, 25.39], [-1.87, -5.6, 26.0], [-4.14, -6.71, 27.6], [-4.06, -4.48, 28.91], [-1.93, -5.18, 28.47], [-5.76, -1.11, 6.96], [-3.84, -2.22, 7.64], [-5.76, -3.32, 9.21], [-5.76, -1.11, 10.74], [-3.84, -2.22, 11.44], [-5.76, -1.11, 13.25], [-3.84, -2.22, 13.89], [-5.76, -3.33, 15.37], [-5.76, -1.11, 16.84], [-3.84, -2.22, 17.49], [-5.76, -1.11, 19.23], [-3.84, -2.22, 19.87], [-5.76, -3.33, 21.35], [-5.76, -1.11, 22.83], [-3.84, -2.22, 23.47], [-5.73, -1.13, 25.34], [-3.88, -2.24, 25.99], [-5.82, -3.63, 27.5], [-5.83, -1.16, 28.79], [-3.55, -2.22, 28.41], [-0.0, -4.44, 6.96], [-5.76, -5.55, 7.64], [0.0, -6.65, 9.21], [-0.0, -4.44, 10.74], [-5.76, -5.54, 11.44], [0.0, -4.44, 13.25], [-5.76, -5.54, 13.89], [0.0, -6.65, 15.37], [0.0, -4.44, 16.84], [-5.76, -5.54, 17.49], [0.0, -4.44, 19.23], [-5.76, -5.54, 19.87], [0.0, -6.65, 21.35], [0.0, -4.44, 22.83], [-5.76, -5.54, 23.47], [-0.08, -4.39, 25.32], [-5.81, -5.55, 25.96], [0.26, -6.61, 27.64], [0.11, -4.48, 29.28], [-5.68, -5.76, 30.23], [-1.92, -1.11, 6.96], [-0.0, -2.22, 7.64], [-1.92, -3.32, 9.21], [-1.92, -1.11, 10.74], [0.0, -2.22, 11.44], [-1.92, -1.11, 13.25], [0.0, -2.22, 13.89], [-1.92, -3.33, 15.37], [-1.92, -1.11, 16.84], [0.0, -2.22, 17.49], [-1.92, -1.11, 19.23], [0.0, -2.22, 19.87], [-1.92, -3.33, 21.35], [-1.92, -1.11, 22.83], [0.0, -2.22, 23.47], [-1.95, -1.13, 25.41], [0.03, -2.18, 26.05], [-0.41, -2.39, 28.46], [-1.9, -1.17, 29.64], [-6.03, -2.91, 30.35], [-1.92, -7.76, 6.96], [-0.0, -8.87, 7.64], [-1.92, -9.97, 9.21], [-1.92, -7.76, 10.74], [0.0, -8.87, 11.44], [-1.92, -7.76, 13.25], [0.0, -8.87, 13.89], [-3.84, 0.0, 15.37], [-1.92, -7.76, 16.84], [0.0, -8.87, 17.49], [-1.92, -7.76, 19.23], [0.0, -8.87, 19.87], [-3.84, 0.0, 21.35], [-1.92, -7.76, 22.83], [0.0, -8.87, 23.47], [-1.82, -7.75, 25.37], [0.08, -8.9, 26.1], [-2.61, -9.42, 27.83], [-1.83, -7.64, 28.94], [-0.06, -9.03, 28.95], [-5.76, -7.76, 6.96], [-3.84, -8.87, 7.64], [-5.76, -9.97, 9.21], [-5.76, -7.76, 10.74], [-3.84, -8.87, 11.44], [-5.76, -7.76, 13.25], [-3.84, -8.87, 13.89], [0.0, 0.0, 15.37], [-5.76, -7.76, 16.84], [-3.84, -8.87, 17.49], [-5.76, -7.76, 19.23], [-3.84, -8.87, 19.87], [0.0, 0.0, 21.35], [-5.76, -7.76, 22.83], [-3.84, -8.87, 23.47], [-5.86, -7.75, 25.22], [-3.89, -8.79, 25.93], [-5.53, -9.79, 27.32], [-5.75, -7.86, 29.0], [-5.15, -9.75, 30.31], [-3.15, -7.2, 42.99], [1.21, -7.88, 42.6], [-1.66, -5.18, 43.44], [-5.05, -5.86, 42.09], [-1.15, -6.75, 41.17], [-4.2, -7.4, 40.17], [0.95, -8.03, 40.14], [-2.68, -5.35, 39.53], [1.11, -6.26, 38.26], [-2.0, -6.92, 37.55], [-4.48, -7.54, 37.58], [0.1, -8.2, 36.87], [-4.42, -5.8, 35.65], [0.16, -6.45, 34.87], [-2.33, -7.08, 35.0], [-5.4, -7.73, 34.15], [-2.2, -5.36, 33.1], [-5.38, -5.9, 32.18], [-0.18, -6.66, 32.2], [-3.32, -7.28, 31.55], [-4.43, -0.54, 42.99], [-0.07, -1.23, 42.6], [-1.02, -8.51, 43.44], [-4.41, -9.18, 42.09], [-2.43, -0.1, 41.17], [-5.48, -0.75, 40.17], [-0.33, -1.37, 40.14], [-2.04, -8.67, 39.53], [1.75, -9.58, 38.26], [-3.28, -0.27, 37.55], [-5.76, -0.89, 37.58], [-1.19, -1.55, 36.87], [-3.79, -9.11, 35.66], [0.82, -9.77, 34.94], [-3.61, -0.39, 35.01], [-6.68, -1.08, 34.21], [-1.64, -8.63, 33.08], [-4.72, -9.4, 32.16], [0.45, -9.89, 32.41], [-4.4, -0.59, 31.55], [-3.79, -3.87, 42.99], [0.57, -4.55, 42.6], [-2.3, -1.86, 43.44], [-5.69, -2.53, 42.09], [-1.79, -3.43, 41.17], [-4.84, -4.08, 40.17], [0.31, -4.7, 40.14], [-3.32, -2.02, 39.53], [0.47, -2.93, 38.26], [-2.64, -3.59, 37.55], [-5.12, -4.22, 37.58], [-0.55, -4.88, 36.87], [-5.05, -2.46, 35.66], [-0.47, -3.13, 34.9], [-2.95, -3.77, 35.01], [-6.05, -4.41, 34.22], [-2.86, -1.97, 33.15], [-5.92, -2.68, 32.23], [-0.79, -3.27, 32.28], [-3.7, -3.9, 31.72]], "relaxed_positions_A": [[-3.84, -4.44, 6.96], [-1.92, -5.55, 7.64], [-3.84, -6.65, 9.21], [-3.84, -4.44, 10.74], [-1.92, -5.54, 11.44], [-3.84, -4.44, 13.25], [-1.92, -5.54, 13.89], [-3.84, -6.65, 15.37], [-3.84, -4.44, 16.84], [-1.92, -5.54, 17.49], [-3.84, -4.44, 19.23], [-1.92, -5.54, 19.87], [-3.84, -6.65, 21.35], [-3.84, -4.44, 22.83], [-1.92, -5.54, 23.47], [-3.77, -4.45, 25.29], [-1.89, -5.61, 25.92], [-4.23, -6.55, 27.4], [-4.11, -4.43, 28.72], [-1.98, -5.13, 28.3], [-5.76, -1.11, 6.96], [-3.84, -2.22, 7.64], [-5.76, -3.32, 9.21], [-5.76, -1.11, 10.74], [-3.84, -2.22, 11.44], [-5.76, -1.11, 13.25], [-3.84, -2.22, 13.89], [-5.76, -3.33, 15.37], [-5.76, -1.11, 16.84], [-3.84, -2.22, 17.49], [-5.76, -1.11, 19.23], [-3.84, -2.22, 19.87], [-5.76, -3.33, 21.35], [-5.76, -1.11, 22.83], [-3.84, -2.22, 23.47], [-5.68, -1.09, 25.32], [-3.87, -2.28, 25.87], [-5.84, -3.58, 27.31], [-5.9, -1.18, 28.64], [-3.63, -2.11, 28.23], [-0.0, -4.44, 6.96], [-5.76, -5.55, 7.64], [0.0, -6.65, 9.21], [-0.0, -4.44, 10.74], [-5.76, -5.54, 11.44], [0.0, -4.44, 13.25], [-5.76, -5.54, 13.89], [0.0, -6.65, 15.37], [0.0, -4.44, 16.84], [-5.76, -5.54, 17.49], [0.0, -4.44, 19.23], [-5.76, -5.54, 19.87], [0.0, -6.65, 21.35], [0.0, -4.44, 22.83], [-5.76, -5.54, 23.47], [-0.12, -4.37, 25.26], [-5.83, -5.53, 25.86], [0.3, -6.51, 27.51], [0.12, -4.47, 28.98], [-5.73, -5.81, 29.97], [-1.92, -1.11, 6.96], [-0.0, -2.22, 7.64], [-1.92, -3.32, 9.21], [-1.92, -1.11, 10.74], [0.0, -2.22, 11.44], [-1.92, -1.11, 13.25], [0.0, -2.22, 13.89], [-1.92, -3.33, 15.37], [-1.92, -1.11, 16.84], [0.0, -2.22, 17.49], [-1.92, -1.11, 19.23], [0.0, -2.22, 19.87], [-1.92, -3.33, 21.35], [-1.92, -1.11, 22.83], [0.0, -2.22, 23.47], [-1.97, -1.14, 25.32], [0.04, -2.14, 25.93], [-0.45, -2.37, 28.27], [-1.91, -1.09, 29.4], [-6.04, -3.0, 30.12], [-1.92, -7.76, 6.96], [-0.0, -8.87, 7.64], [-1.92, -9.97, 9.21], [-1.92, -7.76, 10.74], [0.0, -8.87, 11.44], [-1.92, -7.76, 13.25], [0.0, -8.87, 13.89], [-3.84, 0.0, 15.37], [-1.92, -7.76, 16.84], [0.0, -8.87, 17.49], [-1.92, -7.76, 19.23], [0.0, -8.87, 19.87], [-3.84, 0.0, 21.35], [-1.92, -7.76, 22.83], [0.0, -8.87, 23.47], [-1.84, -7.78, 25.39], [0.14, -8.91, 25.98], [-3.12, -9.09, 28.09], [-1.78, -7.52, 28.86], [-0.12, -9.01, 28.51], [-5.76, -7.76, 6.96], [-3.84, -8.87, 7.64], [-5.76, -9.97, 9.21], [-5.76, -7.76, 10.74], [-3.84, -8.87, 11.44], [-5.76, -7.76, 13.25], [-3.84, -8.87, 13.89], [0.0, 0.0, 15.37], [-5.76, -7.76, 16.84], [-3.84, -8.87, 17.49], [-5.76, -7.76, 19.23], [-3.84, -8.87, 19.87], [0.0, 0.0, 21.35], [-5.76, -7.76, 22.83], [-3.84, -8.87, 23.47], [-5.81, -7.74, 25.15], [-3.91, -8.77, 25.87], [-5.59, -9.85, 27.1], [-5.66, -7.9, 28.74], [-5.3, -9.84, 30.1], [-3.2, -7.3, 42.78], [1.16, -7.98, 42.39], [-1.71, -5.29, 43.24], [-5.1, -5.96, 41.88], [-1.2, -6.86, 40.96], [-4.24, -7.5, 39.96], [0.9, -8.13, 39.94], [-2.73, -5.45, 39.32], [1.06, -6.36, 38.05], [-2.04, -7.02, 37.34], [-4.53, -7.65, 37.37], [0.05, -8.3, 36.66], [-4.49, -5.91, 35.43], [0.09, -6.56, 34.64], [-2.39, -7.19, 34.79], [-5.5, -7.83, 33.94], [-2.29, -5.5, 32.88], [-5.48, -6.02, 31.93], [-0.28, -6.81, 31.9], [-3.41, -7.4, 31.34], [-4.48, -0.65, 42.78], [-0.12, -1.33, 42.39], [-1.07, -8.61, 43.24], [-4.46, -9.29, 41.88], [-2.48, -0.2, 40.96], [-5.53, -0.85, 39.96], [-0.38, -1.47, 39.94], [-2.09, -8.78, 39.32], [1.7, -9.69, 38.05], [-3.33, -0.37, 37.34], [-5.81, -0.99, 37.37], [-1.23, -1.65, 36.66], [-3.88, -9.22, 35.43], [0.74, -9.88, 34.72], [-3.68, -0.5, 34.8], [-6.76, -1.19, 33.99], [-1.77, -8.74, 32.85], [-4.85, -9.48, 31.95], [0.33, -10.0, 32.19], [-4.49, -0.7, 31.35], [-3.84, -3.97, 42.78], [0.52, -4.66, 42.39], [-2.35, -1.96, 43.24], [-5.74, -2.63, 41.88], [-1.84, -3.53, 40.96], [-4.89, -4.18, 39.96], [0.26, -4.8, 39.94], [-3.37, -2.12, 39.32], [0.42, -3.03, 38.05], [-2.68, -3.69, 37.34], [-5.17, -4.32, 37.37], [-0.59, -4.98, 36.66], [-5.13, -2.58, 35.42], [-0.54, -3.24, 34.68], [-3.01, -3.88, 34.79], [-6.12, -4.54, 34.0], [-2.96, -2.08, 32.93], [-6.0, -2.79, 32.0], [-0.87, -3.4, 32.04], [-3.79, -4.02, 31.54]], "largest_force_eV_per_A": 0.032}, "notes_on_the_results": {"warnings": ["TaAs has few states at its Fermi level, which its faces, strain or doping can therefore move, and it's calculated without spin–orbit coupling.", "The joined cell has rearranged, moving an atom of O in Nd₂O₃ by 2.0 Å, and another search could end elsewhere."]}, "run_times": ["structure search with the learned potential PET-MAD and D3 (180 atoms): 391 s on 16 vCPUs (AMD EPYC).", "r²SCAN+rVV10 potentials and edges of a bulk crystal in our DFT code (5 atoms): 8 s on 16 vCPUs (AMD EPYC).", "HSE06 band edges of a bulk crystal in our DFT code (5 atoms): 29 s on 16 vCPUs (AMD EPYC).", "r²SCAN+rVV10 relaxation of a slab in our DFT code, 3 runs (60 to 180 atoms): 71 to 1,318 s each on 16 vCPUs (AMD EPYC, Intel Xeon).", "r²SCAN+rVV10 single point of a slab in our DFT code, 2 runs (120 to 180 atoms): 135 to 457 s each on 60 vCPUs (AMD EPYC).", "r²SCAN+rVV10 single point of a slab in our DFT code (60 atoms): 87 s on 16 vCPUs (AMD EPYC)."]}